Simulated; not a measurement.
{"material": "P6₃/mmc Dy(10-10) on P4/mbm KAlF₄(001)", "family": "metals on semiconductors and insulators", "design": {"substrate": "KAlF4", "film": "Dy", "fit": 1}, "method": "One abrupt interface between two stoichiometric slabs in vacuum, at 0 K, with the film strained to the substrate. Indices are on the axes of each space group's standard setting. Each crystal was relaxed beforehand in r²SCAN+rVV10 in VASP. The learned potential PET-MAD ranked its faces and endings, and with D3 chose the arrangement, and but for magnetic metals and some other magnets set the film's thinning and inner displacements and each slab's far face, which DFT holds as they are. r²SCAN+rVV10 in our DFT code (PAW, 480 eV, dipole correction) relaxed up to 6 Å on each side of the interface, and the same atoms of each slab alone, for up to three pairs of endings. The values are those of the pair with the highest work of separation less the cost of its two cuts, which is the potential's less what the bare slabs gain in DFT. Band edges are those of the unstrained bulk crystals in HSE06, plus any spin–orbit shift from r²SCAN in VASP, lined up by the atoms' potentials in each slab's middle, and followed to the interface along any field there.", "check_against_measurements": {"summary": "The barriers were compared with published measurements on 249 pairs, whatever face was measured and with a pair's two barriers related by its measured gap, and were 0.45 eV off for electrons and 0.53 for holes (root mean square), with the largest misses on wide gaps. Their differences between two substrates under one metal beat predicting none, though for electrons only narrowly without the gaps of over 5 eV, but those between two metals on one substrate didn't: they were 0.44 eV off against 0.38, though 70% of those measured at 0.2 eV or more had the right sign. The works were compared with those of 62 pairs, mostly from liquid drops on ceramics or glass and then raised by 28% (the median by which the solid metals' calculated surface energies exceed their liquids' measured surface tensions), and were 0.76 J/m² too high on average, most of all on nitrides, SiC and diamond, and their differences were worse than predicting none (1.04 against 0.54 J/m²). The dipole is unchecked. Where two metals' barriers were calculated to differ by 0.65 eV or more, the measured difference was typically a third of that, so a ranking of metals is the calculation's, and may not hold in real contacts. The 25 electron barriers that were calculated at 0.6 eV or less, with 1.5 eV or more for holes, were 0.5 eV too low on average. About a fifth of the library was added after this comparison: most of its magnets, ordered alloys and semimetals, every crystal of over 24 atoms, and those with Pr, Nd or a noble gas. Eleven electron barriers with those metals, seven of them Cr's, were then 0.77 eV off, or 0.43 without Cr on BN, which was 2.2 eV too low. Three more were stopped unfinished.", "properties": {"electron barrier": {"bar": "missed, with an error in a change of substrate of 0.63 eV, against a bar of 0.40 and 1.31 for predicting no change", "least_change_taken_as_resolved": "0.65 eV"}, "hole barrier": {"bar": "missed, with an error in a change of substrate of 0.80 eV, against a bar of 0.40 and 1.71 for predicting no change", "least_change_taken_as_resolved": "0.8 eV"}}, "failed": {"a barrier's change between two metals on one substrate": "an error of 0.44 eV, against a bar of 0.40 and 0.38 for predicting no change", "work of separation": "an error in a change of 1.04 J/m², against a bar of 0.45 and 0.54 for predicting no change"}}, "known_limit": "Against measurements of liquid metals on crystals with a gap, this method's works of separation did worse than predicting no change. They are those of ideal, clean faces, and can be many times the measured ones, above all on diamond, SiC and nitrides. Where our DFT code holds a lanthanide's 4f shell in the core, it uses pslibrary's PAW files with an added f projector. That projector was set by agreement with VASP, so a repeat in VASP isn't wholly independent.", "warnings": ["The 4f electrons of Dy are held in the core, as for a trivalent atom, by pslibrary's PAW files with an added f projector that was set by agreement with VASP.", "Nothing tests how far the two crystals would react in time, or whether this interface could be grown. Other faces, endings or oxygen contents can give very different values."], "caution": "Some of these results are doubtful; see the notes after them.", "substrate": {"formula": "KAlF4", "space_group": "P4/mbm", "lattice_lengths_A": [4.982, 4.982, 6.124], "face": "(001)", "cells_in_the_ending": 1, "outer_planes_before_relaxing": "K, F₂ at 1.3 Å (the cut goes through a plane of K₂, and leaves it partly filled, with K)", "on_the_relaxed_bare_face": "each element's outermost atom lies at a depth of 0.0 Å for K, 0.6 Å for F and 2.4 Å for Al", "hse06_gap_eV": 9.7, "r2scan_rvv10_gap_without_spin_orbit_coupling_eV": 8.24, "spin_orbit_coupling_included": false, "bare_ionisation_energy_eV": 7.92, "bare_electron_affinity_eV": -1.78}, "film": {"formula": "Dy", "space_group": "P6_3/mmc", "lattice_lengths_A": [3.62, 3.62, 5.563], "face": "(10-10)", "cells_in_the_ending": 1, "outer_planes_before_relaxing": "Dy, Dy at 1.0 Å", "note": "The lattice lengths are the unstrained crystal's, and the bare levels the strained film's.", "bare_work_function_eV": 3.45}, "fit": "6 cells of Dy(10-10) on 5 of KAlF₄(001), with [1-210] along [120], in 124.1 Å² and 228 atoms; the film is strained by +2.6% and +0.1% in the plane and −0.9% along its normal", "values": {"electron_barrier_eV": 1.93, "hole_barrier_eV": 7.77, "work_of_separation_J_per_m2": 0.19, "shortest_distance_across_A": 2.11, "interface_dipole_eV": 3.3}, "standard_errors": {}, "definitions": {"electron_barrier_eV": "The substrate's conduction edge less the Fermi level.", "hole_barrier_eV": "The Fermi level less the substrate's valence edge.", "work_of_separation_J_per_m2": "The energy to part the interface into two relaxed slabs, with the film still strained.", "shortest_distance_across_A": "The shortest distance between an atom of the substrate and one of the film.", "interface_dipole_eV": "How far joining raises the film's levels against the substrate's, from where a common vacuum level puts them."}, "search": ["the learned potential PET-MAD, with D3's dispersion, relaxed 32 placings, and has a work of separation of 0.27 J/m² for this one", "KAlF₄ ends, before relaxing and in one cell of its face, in K, F₂ at 1.3 Å (the cut goes through a plane of K₂, and leaves it partly filled, with K)", "Dy ends, before relaxing and in one cell of its face, in Dy, Dy at 1.0 Å", "the potential has no spin, and was given Y in place of Dy"], "other_endings": [], "bonding": "shortest distance across 2.11 Å (Dy–F, the film's atom first); contacts within 1.17 times their covalent radii and 0.7 Å of both atoms' shortest: Dy–F 1.6 per nm² at 2.11 Å, Dy–K 4.8 per nm² at 3.67–4.35 Å", "structure": {"cell_A": [[4.982, 9.963, 0.0], [-9.963, 4.982, 0.0], [0.0, 0.0, 44.8]], "symbols": "K F F Al Al F F F F F F K K F F Al Al F F F F F F K K F F Al Al F F F F F F K K F F Al Al F F F F F F K K F F Al Al F F F F F F K K F F Al Al F F F F F F K K F F Al Al F F F F F F K K F F Al Al F F F F F F K K F F Al Al F F F F F F K K F F Al Al F F F F F F K K F F Al Al F F F F F F K K F F Al Al F F F F F F K K F F Al Al F F F F F F K K F F Al Al F F F F F F K K F F Al Al F F F F F F K Dy Dy Dy Dy Dy Dy Dy Dy Dy Dy Dy Dy Dy Dy Dy Dy Dy Dy Dy Dy Dy Dy Dy Dy Dy Dy Dy Dy Dy Dy Dy Dy Dy Dy Dy Dy Dy Dy Dy Dy Dy Dy Dy Dy Dy Dy Dy Dy", "substrate_atoms": 180, "positions_from_the_learned_potential_A": [[-4.99, 7.47, 6.94], [-5.0, 4.97, 7.6], [-2.5, 7.48, 7.6], [-4.99, 4.98, 9.37], [-2.5, 7.47, 9.37], [-0.96, 6.52, 9.37], [-4.05, 8.42, 9.37], [-1.54, 9.0, 9.39], [-3.46, 5.95, 9.37], [-4.98, 4.99, 11.14], [-2.51, 7.47, 11.14], [-4.98, 7.47, 12.45], [-2.49, 4.98, 12.45], [-4.98, 4.98, 13.74], [-2.49, 7.47, 13.74], [-4.98, 4.98, 15.51], [-2.49, 7.47, 15.51], [-0.94, 6.53, 15.51], [-4.04, 8.42, 15.51], [-1.55, 9.02, 15.51], [-3.44, 5.93, 15.51], [-4.98, 4.98, 17.28], [-2.49, 7.47, 17.28], [-4.98, 7.47, 18.57], [-2.49, 4.98, 18.57], [-4.99, 5.14, 19.87], [-2.29, 7.38, 19.93], [-4.95, 4.97, 21.63], [-2.47, 7.47, 21.69], [-0.95, 6.49, 21.91], [-3.98, 8.47, 21.36], [-1.5, 9.0, 21.71], [-3.41, 5.92, 21.67], [-4.92, 4.79, 23.37], [-2.67, 7.57, 23.42], [-2.39, 5.05, 24.26], [-4.99, 12.45, 6.94], [-5.0, 9.96, 7.6], [-2.5, 12.46, 7.6], [-4.99, 9.96, 9.37], [-2.5, 12.46, 9.37], [-0.96, 11.51, 9.37], [-4.05, 13.4, 9.37], [-6.52, 4.02, 9.39], [-3.46, 10.93, 9.37], [-4.98, 9.97, 11.14], [-2.51, 12.45, 11.14], [-4.98, 12.45, 12.45], [-2.49, 9.96, 12.45], [-4.98, 9.96, 13.74], [-2.49, 12.45, 13.74], [-4.98, 9.96, 15.51], [-2.49, 12.45, 15.51], [-0.94, 11.51, 15.51], [-4.04, 13.4, 15.51], [-6.53, 4.04, 15.51], [-3.44, 10.91, 15.51], [-4.98, 9.96, 17.28], [-2.49, 12.45, 17.28], [-4.98, 12.45, 18.57], [-2.49, 9.96, 18.57], [-5.09, 10.25, 19.97], [-2.75, 12.53, 19.94], [-4.97, 9.95, 21.69], [-2.47, 12.47, 21.68], [-0.97, 11.47, 21.37], [-4.04, 13.49, 21.95], [-6.51, 4.04, 21.53], [-3.47, 10.96, 21.78], [-4.93, 9.73, 23.42], [-2.29, 12.49, 23.41], [-2.56, 10.06, 24.26], [-0.01, 2.48, 6.94], [4.96, 9.96, 7.6], [-7.48, 7.48, 7.6], [4.97, 9.96, 9.37], [-7.48, 7.47, 9.37], [-5.94, 6.52, 9.37], [0.94, 3.44, 9.37], [-6.52, 9.0, 9.39], [-8.45, 5.95, 9.37], [-0.0, 0.01, 11.14], [-7.49, 7.47, 11.14], [0.0, 2.49, 12.45], [-7.47, 4.98, 12.45], [0.0, 0.0, 13.74], [-7.47, 7.47, 13.74], [0.0, 0.0, 15.51], [-7.47, 7.47, 15.51], [-5.93, 6.53, 15.51], [0.94, 3.44, 15.51], [-6.53, 9.02, 15.51], [-8.42, 5.93, 15.51], [0.0, 0.0, 17.28], [-7.47, 7.47, 17.28], [0.0, 2.49, 18.57], [-7.47, 4.98, 18.57], [4.83, 9.89, 19.94], [-7.52, 7.27, 19.97], [4.97, 9.95, 21.62], [-7.46, 7.45, 21.73], [-5.94, 6.48, 21.8], [1.0, 3.45, 21.61], [-6.52, 9.01, 21.59], [-8.51, 5.89, 21.89], [-0.1, 0.26, 25.21], [-7.49, 7.52, 23.49], [-7.35, 5.02, 24.38], [-0.01, 7.47, 6.94], [-0.02, 4.97, 7.6], [2.48, 7.48, 7.6], [-0.01, 4.98, 9.37], [2.48, 7.47, 9.37], [-5.94, 11.51, 9.37], [0.94, 8.42, 9.37], [3.44, 9.0, 9.39], [1.52, 5.95, 9.37], [-0.0, 4.99, 11.14], [2.48, 7.47, 11.14], [-0.0, 7.47, 12.45], [2.49, 4.98, 12.45], [0.0, 4.98, 13.74], [2.49, 7.47, 13.74], [0.0, 4.98, 15.51], [2.49, 7.47, 15.51], [-5.93, 11.51, 15.51], [0.94, 8.42, 15.51], [3.44, 9.02, 15.51], [1.55, 5.93, 15.51], [0.0, 4.98, 17.28], [2.49, 7.47, 17.28], [-0.0, 7.47, 18.57], [2.49, 4.98, 18.57], [0.18, 5.2, 20.03], [2.6, 7.61, 19.97], [0.05, 4.99, 21.78], [2.53, 7.51, 21.65], [-6.0, 11.53, 22.03], [1.12, 8.45, 22.08], [3.53, 8.96, 22.16], [1.61, 6.04, 21.96], [0.09, 4.83, 23.53], [2.65, 7.49, 25.19], [-7.32, 9.93, 24.23], [-0.01, 12.45, 6.94], [-0.02, 9.96, 7.6], [-2.5, 2.5, 7.6], [-0.01, 9.96, 9.37], [-2.5, 2.49, 9.37], [-0.96, 1.54, 9.37], [-4.05, 3.44, 9.37], [-1.54, 4.02, 9.39], [1.52, 10.93, 9.37], [-0.0, 9.97, 11.14], [-2.51, 2.48, 11.14], [-4.98, 2.49, 12.45], [2.49, 9.96, 12.45], [0.0, 9.96, 13.74], [-2.49, 2.49, 13.74], [0.0, 9.96, 15.51], [-2.49, 2.49, 15.51], [-0.94, 1.55, 15.51], [-4.04, 3.44, 15.51], [-1.55, 4.04, 15.51], [1.55, 10.91, 15.51], [0.0, 9.96, 17.28], [-2.49, 2.49, 17.28], [-4.98, 2.49, 18.57], [2.49, 9.96, 18.57], [0.21, 9.69, 20.0], [-2.2, 2.29, 19.97], [0.02, 9.98, 21.72], [-2.46, 2.5, 21.7], [-0.94, 1.4, 22.05], [-3.98, 3.43, 21.37], [-1.46, 4.01, 21.63], [1.57, 10.91, 21.71], [-0.1, 10.17, 23.46], [-2.62, 2.64, 23.43], [2.27, 10.23, 24.46], [-6.26, 7.51, 37.86], [-2.93, 7.92, 36.81], [-5.42, 9.16, 34.82], [-3.76, 6.26, 33.79], [-6.27, 7.53, 31.59], [-4.57, 4.59, 30.59], [-5.44, 9.22, 28.52], [-3.87, 6.33, 27.58], [-1.28, 5.02, 37.86], [2.05, 5.43, 36.81], [-0.44, 6.67, 34.82], [1.23, 3.77, 33.79], [-1.24, 5.0, 31.59], [0.37, 2.1, 30.54], [-0.49, 6.63, 28.56], [1.23, 3.73, 27.59], [-4.6, 10.83, 37.86], [-1.27, 11.24, 36.81], [-3.76, 12.48, 34.82], [-2.1, 9.58, 33.79], [-4.59, 10.84, 31.6], [-2.96, 7.9, 30.61], [-3.72, 12.46, 28.54], [-2.03, 9.55, 27.8], [0.38, 8.34, 37.86], [3.71, 8.75, 36.81], [1.22, 9.99, 34.82], [2.89, 7.09, 33.79], [0.39, 8.34, 31.59], [2.06, 5.47, 30.53], [1.25, 10.04, 28.63], [2.79, 7.2, 27.28], [-7.92, 4.19, 37.86], [-4.59, 4.6, 36.81], [-7.08, 5.84, 34.82], [-5.42, 2.94, 33.79], [-7.92, 4.19, 31.62], [-1.26, 11.28, 30.63], [-7.05, 5.84, 28.65], [-5.43, 2.93, 27.55], [-2.94, 1.69, 37.86], [0.39, 2.11, 36.81], [-2.1, 3.35, 34.82], [-0.44, 0.45, 33.79], [-2.92, 1.69, 31.62], [3.74, 8.75, 30.49], [-2.13, 3.35, 28.5], [-0.28, 0.42, 27.31]], "relaxed_positions_A": [[-4.99, 7.47, 6.94], [-5.0, 4.97, 7.6], [-2.5, 7.48, 7.6], [-4.99, 4.98, 9.37], [-2.5, 7.47, 9.37], [-0.96, 6.52, 9.37], [-4.05, 8.42, 9.37], [-1.54, 9.0, 9.39], [-3.46, 5.95, 9.37], [-4.98, 4.99, 11.14], [-2.51, 7.47, 11.14], [-4.98, 7.47, 12.45], [-2.49, 4.98, 12.45], [-4.98, 4.98, 13.74], [-2.49, 7.47, 13.74], [-4.98, 4.98, 15.51], [-2.49, 7.47, 15.51], [-0.94, 6.53, 15.51], [-4.04, 8.42, 15.51], [-1.55, 9.02, 15.51], [-3.44, 5.93, 15.51], [-4.98, 4.98, 17.28], [-2.49, 7.47, 17.28], [-4.98, 7.47, 18.57], [-2.49, 4.98, 18.57], [-5.02, 5.08, 19.81], [-2.31, 7.38, 19.84], [-4.96, 4.96, 21.59], [-2.49, 7.46, 21.61], [-0.95, 6.49, 21.79], [-4.0, 8.47, 21.27], [-1.5, 8.99, 21.6], [-3.43, 5.92, 21.54], [-4.9, 4.82, 23.31], [-2.69, 7.56, 23.33], [-2.36, 5.04, 24.28], [-4.99, 12.45, 6.94], [-5.0, 9.96, 7.6], [-2.5, 12.46, 7.6], [-4.99, 9.96, 9.37], [-2.5, 12.46, 9.37], [-0.96, 11.51, 9.37], [-4.05, 13.4, 9.37], [-6.52, 4.02, 9.39], [-3.46, 10.93, 9.37], [-4.98, 9.97, 11.14], [-2.51, 12.45, 11.14], [-4.98, 12.45, 12.45], [-2.49, 9.96, 12.45], [-4.98, 9.96, 13.74], [-2.49, 12.45, 13.74], [-4.98, 9.96, 15.51], [-2.49, 12.45, 15.51], [-0.94, 11.51, 15.51], [-4.04, 13.4, 15.51], [-6.53, 4.04, 15.51], [-3.44, 10.91, 15.51], [-4.98, 9.96, 17.28], [-2.49, 12.45, 17.28], [-4.98, 12.45, 18.57], [-2.49, 9.96, 18.57], [-5.1, 10.27, 19.91], [-2.8, 12.56, 19.92], [-4.99, 9.94, 21.64], [-2.47, 12.47, 21.67], [-0.99, 11.46, 21.26], [-4.05, 13.49, 21.97], [-6.53, 4.04, 21.49], [-3.48, 10.95, 21.73], [-4.96, 9.7, 23.34], [-2.24, 12.45, 23.37], [-2.6, 10.02, 24.26], [-0.01, 2.48, 6.94], [4.96, 9.96, 7.6], [-7.48, 7.48, 7.6], [4.97, 9.96, 9.37], [-7.48, 7.47, 9.37], [-5.94, 6.52, 9.37], [0.94, 3.44, 9.37], [-6.52, 9.0, 9.39], [-8.45, 5.95, 9.37], [-0.0, 0.01, 11.14], [-7.49, 7.47, 11.14], [0.0, 2.49, 12.45], [-7.47, 4.98, 12.45], [0.0, 0.0, 13.74], [-7.47, 7.47, 13.74], [0.0, 0.0, 15.51], [-7.47, 7.47, 15.51], [-5.93, 6.53, 15.51], [0.94, 3.44, 15.51], [-6.53, 9.02, 15.51], [-8.42, 5.93, 15.51], [0.0, 0.0, 17.28], [-7.47, 7.47, 17.28], [0.0, 2.49, 18.57], [-7.47, 4.98, 18.57], [4.82, 9.85, 19.92], [-7.52, 7.27, 19.89], [4.96, 9.93, 21.62], [-7.47, 7.45, 21.66], [-5.95, 6.49, 21.68], [0.98, 3.45, 21.5], [-6.54, 9.01, 21.48], [-8.52, 5.89, 21.8], [-0.21, 0.29, 25.24], [-7.5, 7.52, 23.39], [-7.36, 5.03, 24.43], [-0.01, 7.47, 6.94], [-0.02, 4.97, 7.6], [2.48, 7.48, 7.6], [-0.01, 4.98, 9.37], [2.48, 7.47, 9.37], [-5.94, 11.51, 9.37], [0.94, 8.42, 9.37], [3.44, 9.0, 9.39], [1.52, 5.95, 9.37], [-0.0, 4.99, 11.14], [2.48, 7.47, 11.14], [0.0, 7.47, 12.45], [2.49, 4.98, 12.45], [0.0, 4.98, 13.74], [2.49, 7.47, 13.74], [0.0, 4.98, 15.51], [2.49, 7.47, 15.51], [-5.93, 11.51, 15.51], [0.94, 8.42, 15.51], [3.44, 9.02, 15.51], [1.55, 5.93, 15.51], [0.0, 4.98, 17.28], [2.49, 7.47, 17.28], [0.0, 7.47, 18.57], [2.49, 4.98, 18.57], [0.11, 5.15, 19.94], [2.6, 7.63, 19.93], [0.03, 4.98, 21.71], [2.52, 7.5, 21.63], [-6.02, 11.52, 21.97], [1.1, 8.44, 22.02], [3.51, 8.95, 22.11], [1.59, 6.03, 21.83], [0.1, 4.84, 23.43], [2.7, 7.4, 25.19], [-7.32, 9.88, 24.3], [-0.01, 12.45, 6.94], [-0.02, 9.96, 7.6], [-2.5, 2.5, 7.6], [-0.01, 9.96, 9.37], [-2.5, 2.49, 9.37], [-0.96, 1.54, 9.37], [-4.05, 3.44, 9.37], [-1.54, 4.02, 9.39], [1.52, 10.93, 9.37], [-0.0, 9.97, 11.14], [-2.51, 2.48, 11.14], [-4.98, 2.49, 12.45], [2.49, 9.96, 12.45], [0.0, 9.96, 13.74], [-2.49, 2.49, 13.74], [0.0, 9.96, 15.51], [-2.49, 2.49, 15.51], [-0.94, 1.55, 15.51], [-4.04, 3.44, 15.51], [-1.55, 4.04, 15.51], [1.55, 10.91, 15.51], [0.0, 9.96, 17.28], [-2.49, 2.49, 17.28], [-4.98, 2.49, 18.57], [2.49, 9.96, 18.57], [0.21, 9.7, 19.93], [-2.22, 2.28, 19.94], [-0.0, 9.98, 21.67], [-2.49, 2.48, 21.68], [-0.96, 1.39, 22.0], [-3.99, 3.42, 21.31], [-1.49, 3.99, 21.58], [1.56, 10.89, 21.65], [-0.16, 10.18, 23.37], [-2.66, 2.61, 23.39], [2.15, 10.19, 24.55], [-6.24, 7.53, 37.81], [-2.92, 7.94, 36.76], [-5.41, 9.18, 34.77], [-3.74, 6.28, 33.74], [-6.28, 7.55, 31.59], [-4.56, 4.6, 30.61], [-5.43, 9.22, 28.63], [-3.82, 6.33, 27.68], [-1.26, 5.03, 37.81], [2.06, 5.45, 36.76], [-0.42, 6.69, 34.77], [1.24, 3.79, 33.74], [-1.22, 5.02, 31.6], [0.36, 2.1, 30.52], [-0.48, 6.65, 28.66], [1.22, 3.76, 27.69], [-4.58, 10.85, 37.81], [-1.26, 11.26, 36.76], [-3.75, 12.5, 34.77], [-2.08, 9.6, 33.74], [-4.57, 10.84, 31.6], [-2.96, 7.9, 30.63], [-3.69, 12.46, 28.61], [-1.99, 9.55, 27.85], [0.4, 8.36, 37.81], [3.72, 8.77, 36.76], [1.24, 10.01, 34.77], [2.9, 7.11, 33.74], [0.4, 8.35, 31.58], [2.08, 5.51, 30.53], [1.26, 10.07, 28.71], [2.78, 7.19, 27.29], [-7.9, 4.2, 37.81], [-4.58, 4.62, 36.76], [-7.07, 5.86, 34.77], [-5.4, 2.96, 33.74], [-7.92, 4.22, 31.6], [-1.23, 11.32, 30.64], [-7.03, 5.84, 28.69], [-5.4, 2.94, 27.6], [-2.92, 1.71, 37.81], [0.4, 2.13, 36.76], [-2.08, 3.37, 34.77], [-0.42, 0.47, 33.74], [-2.88, 1.69, 31.62], [3.76, 8.74, 30.45], [-2.12, 3.39, 28.61], [-0.3, 0.45, 27.34]], "largest_force_eV_per_A": 0.034}, "notes_on_the_results": {"warnings": ["KAlF₄'s bare levels, and so the dipole, are those of its partly filled plane, and may be far from a real surface's. So may the line-up, where the crystals hardly bond.", "The joined cell has rearranged, moving an atom of F in KAlF₄ by 1.9 Å, and another search could end elsewhere.", "The crystals have begun to react or mix, and the values include that. These atoms have lost at least half of their shortest bonds to their own crystal, and are bonded to the other: 2 F of KAlF₄ (from Al to Dy)."]}, "run_times": ["structure search with the learned potential PET-MAD and D3 (228 atoms): 872 s on 16 vCPUs (AMD EPYC).", "r²SCAN+rVV10 potentials and edges of a bulk crystal in our DFT code (12 atoms): 11 s on 16 vCPUs (AMD EPYC).", "HSE06 band edges of a bulk crystal in our DFT code (12 atoms): 6 s on 16 vCPUs (AMD EPYC).", "r²SCAN+rVV10 relaxation of a slab in our DFT code (228 atoms): 3,083 s on 16 vCPUs (Intel Xeon).", "r²SCAN+rVV10 single point of a slab in our DFT code (228 atoms): 3,898 s on 60 vCPUs (Intel Xeon).", "r²SCAN+rVV10 relaxation of a slab in our DFT code, 2 runs (48 to 180 atoms): 54 to 214 s each on 16 vCPUs (Intel Xeon).", "r²SCAN+rVV10 single point of a slab in our DFT code, 2 runs (48 to 180 atoms): 83 to 283 s each on 16 vCPUs (Intel Xeon)."]}